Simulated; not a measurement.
{"formula": "Ca2ZnSb2", "space_group": "Pnma", "property": "effective masses", "method": {"name": "r²SCAN+rVV10 without spin–orbit coupling or phonons, as the bare bands' conductivity masses, averaged over each edge's carriers at 300 K", "program": "The DFT code and BoltzTraP2 26.3.1", "known_error": "In our tests against HSE06 with spin–orbit coupling, r²SCAN's mean masses were 8% off for the electrons of 12 semiconductors and 13% off for the holes of nine, which were mostly too light."}, "notes": ["A carrier's mass is the harmonic mean over directions.", "The distance to the next band is the least at one k-point, among the states within 0.1 eV of the edge.", "Spin–orbit coupling on its heavy atoms can change the masses markedly.", "The remaining notes are on the crystal's structure and ground state.", "With spin–orbit coupling a gap in r²SCAN+rVV10 is usually too narrow, so it needn't be nearer the real one than the gap without."], "caution": "The crystal's structure or ground state is in some doubt; see the notes after the results.", "structure": {"cell": {"a": 7.188, "b": 4.522, "c": 17.019}, "sites": [["Ca", "4c", 0.019, 0.25, 0.232], ["Ca", "4c", 0.2275, 0.25, 0.4513], ["Zn", "4c", 0.1419, 0.25, 0.6582], ["Sb", "4c", 0.2605, 0.25, 0.8178], ["Sb", "4c", 0.2608, 0.25, 0.0813]], "relaxed_in": "r²SCAN+rVV10", "starting_structure": "a guess, made by putting other elements into another crystal's structure, and relaxing or resizing it with learned potentials"}, "values": {"electron_mass_mₑ": 0.34, "electron_masses_by_direction_mₑ": {"along b": 0.15, "along a": 0.86, "along c": 1.1}, "electron_density_of_states_mass_mₑ": 0.55, "effective_density_of_conduction_states_at_300_K_per_cm3": 1e+19, "conduction_bottom_at": "Γ", "distance_to_the_next_conduction_band_eV": 0.04, "hole_mass_mₑ": 0.29, "hole_masses_by_direction_mₑ": {"along a": 0.14, "along c": 0.59, "along b": 0.72}, "hole_density_of_states_mass_mₑ": 0.43, "effective_density_of_valence_states_at_300_K_per_cm3": 7e+18, "valence_top_at": "Γ", "distance_to_the_next_valence_band_eV": 0.11}, "ground_state": {"method": "r²SCAN+rVV10", "program": "dft", "energy_above_hull_meV_per_atom": 0, "magnetic_order": "none"}, "notes_on_the_results": {"notes": ["The remaining notes are on the crystal's structure and ground state.", "In r²SCAN+rVV10, a gap as narrow as this crystal's is often half the real one, or less."]}, "run_times": {"this_property": ["r²SCAN+rVV10 single point with band energies, 7 runs (20 atoms, 48 k-points): from 10 s (bands at 1 k-point) to 54 s (bands at 320 k-points) on 16 vCPUs (AMD EPYC), summing to 4.0 min.", "BoltzTraP2, band interpolation and Boltzmann transport (20 atoms, 6 bands, 449 irreducible k-points): 7 s on 4 vCPUs (AMD EPYC).", "Together these used 64 vCPU-minutes."]}}